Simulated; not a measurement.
{"property": "nucleation of a metal on a surface: a small cluster, flat against heaped", "metal": "Cu", "atoms": 5, "substrate": "α-cristobalite SiO₂(101) with 4.9 F per nm²", "series": ["Cu clusters on α-cristobalite SiO₂(101) with 4.9 F per nm², by the number of atoms", "Clusters of 5 atoms on α-cristobalite SiO₂(101) with 4.9 F per nm², by the metal", "Clusters of 5 Cu atoms, by the substrate"], "slab": "The slab was cut from the bulk crystal, with two sheets of tetrahedra. Its lowest layers are held at the bulk's places, and their cut bonds are capped with H. Its top was annealed with the learned potential PET-MAD-S 1.6, and r²SCAN+rVV10 then chose among several forms. Its cell has 104 atoms.", "method": "Plane-wave PAW DFT, with a dipole correction, a 2×2 k-mesh and 0.03 eV of Gaussian smearing, from which the energies are extrapolated to none. r²SCAN+rVV10 (cutoff 570 eV) chose the structures. PBEsol (510 eV) and rev-vdW-DF2 (510 eV) relaxed those again wherever they give a value, with no wider search. All are on r²SCAN+rVV10's lattice. In the DFT code each final energy had a search for lower electronic states with collinear spins, which doesn't try every magnetic order. There is no spin–orbit, zero-point or thermal term, and no vibrations were calculated. The free atom is in each method's lowest state, which needn't be the real atom's.", "search": "The learned potentials PET-MAD-S v1.6.0 and PET-OMat-S v1.0.0 (with D3) and a third one relaxed 470 random, grown and altered starts, and any that split or came within 4.3 Å of its periodic image was dropped. r²SCAN+rVV10 at 450 eV on a 1×1 k-mesh shifted off Γ began to relax 15 of their low structures, and went on with 8, of which 4 had the full settings. A potential also chose some of the relaxations' steps, but every structure here ends on DFT's own forces (at most 0.06 eV/Å, or 0.08 in the other relaxed methods).", "definitions": "A cluster is heaped if an atom sits on top of others, or stands over 1.2 Å above one and clearly further from the slab, so an upright one counts. Any other is called flat, and can be tilted, puckered or even three-dimensional. Either may be a saddle. One under which a bond of the slab has parted counts apart, as reacted. Reactions, alloying and defects weren't searched for. But for their difference, the energies are of the lower of flat and heaped, and a positive binding is a gain.", "known_errors": "This method missed our own marks against measurements. In r²SCAN+rVV10, dimers' binding on metals had a median error of 47% (0.09 eV; always guessing the measured median gives 34%), too strong in 6 of 14, with the right sign in 10 of 11 changes over 0.1 eV. Lone atoms' binding, nearly all on metals, had a median error of 26% (0.53 eV; always guessing the measured median gives 15%), too strong in 21 of 26, with the right sign in 48 of 62 changes over 0.1 eV. Whether the flat cluster of six is the lower gave the observed wetting in 50 of 59 pairs, and wrongly said 'wets' in 9 and 'does not wet' in 0, while guessing that metals alone are wetted gets 50. No nitride, silica or passivated face was among these. A search of twice the effort from another seed, on 25 random pairs of this sort, ended over 0.1 eV lower for 8 of 129 structures and as much higher for 1 (by at most 1.2 eV, or 11% of that one's binding against free atoms). It found 6 forms that the first hadn't, and missed 3. With a denser mesh (and a metal one layer thicker) or a wider sheet, the binding per atom of 12 clusters of four against free atoms moved by at most 0.09 eV (2%). Heaped less flat moved by at most 0.11 eV (10% of its mean size), but for one case whose new search missed the lowest heap, by 2.0 eV.", "doubts": ["Some of these results are doubtful; see the notes after them."], "energies_eV": {"heaped less flat, for the whole cluster (positive if flat is lower)": {"r²SCAN+rVV10": -0.11, "PBEsol": -0.22, "rev-vdW-DF2": 0.07}, "binding per atom, against lone adatoms": {"r²SCAN+rVV10": 1.79, "PBEsol": 1.92, "rev-vdW-DF2": 1.62}, "binding of the last atom, against a lone adatom": {"r²SCAN+rVV10": 2.21, "PBEsol": 2.38, "rev-vdW-DF2": 1.93}, "energy per atom over the bulk metal": {"r²SCAN+rVV10": 2.12, "PBEsol": 2.07, "rev-vdW-DF2": 1.83}, "binding per atom, against free atoms": {"r²SCAN+rVV10": 2.02, "PBEsol": 2.01, "rev-vdW-DF2": 1.77}, "binding against two clusters, of 3 and 2 atoms": {"r²SCAN+rVV10": 2.41, "PBEsol": 2.52, "rev-vdW-DF2": 2.12}}, "agreement_on_the_sign": {"heaped less flat, for the whole cluster (positive if flat is lower)": "the methods disagree", "binding per atom, against lone adatoms": "all 3 methods agree"}, "structures_in_r²SCAN+rVV10": {"surface_cell_ang": [[12.86, 0.0], [-2.05, 12.69]], "flat": {"shape": "planar", "raised_atoms": 0, "distances_between_neighbours_ang": [2.3, 2.31, 2.32, 2.32, 2.32, 2.32, 2.36], "each_atom's_nearest_in_the_slab_ang": ["F 3.51", "F 2.56", "F 2.49", "F 2.87, O 3.03", "F 3.61"], "heights_over_the_clean_slab's_highest_atom_but_H_ang": [1.42, 1.24, 1.21, 1.58, 1.51], "largest_move_of_a_slab_atom_but_H_ang": 0.1, "bader_charge_e": 0.14, "atoms'_Hirshfeld_moments_muB": [0.2, 0.2, 0.2, 0.2, 0.2], "moment_of_the_cell_muB": 1.0, "highest_filled_and_lowest_empty_level_on_the_mesh_from_the_vacuum_eV": [-4.46, -3.75], "binding_within_the_cluster_lifted_off_and_frozen_eV": 9.31, "binding_of_that_frozen_cluster_to_the_slab_eV": 0.69, "distance_to_its_periodic_image_ang": 8.9, "atoms_from_its_middle_ang": ["Cu -2.28 0.87 0.03", "Cu -0.11 1.68 -0.15", "Cu 1.67 0.14 -0.18", "Cu -0.50 -0.58 0.19", "Cu 1.22 -2.11 0.12"], "nearest_slab_atoms_ang": ["F 3.50 0.40 -1.86", "F -0.28 3.58 -1.87", "F -2.12 -2.31 -1.44", "O -0.61 -0.72 -2.83", "O 0.53 1.65 -3.41"]}, "heaped": {"shape": "three-dimensional", "raised_atoms": 3, "distances_between_neighbours_ang": [2.3, 2.3, 2.35, 2.36, 2.36, 2.37, 2.37, 2.39, 2.42], "each_atom's_nearest_in_the_slab_ang": ["F 2.74", "F 3.32", "F 3.79", "F 3.48", "O 2.05"], "heights_over_the_clean_slab's_highest_atom_but_H_ang": [1.68, 1.29, 2.71, 2.05, 0.47], "largest_move_of_a_slab_atom_but_H_ang": 0.25, "bader_charge_e": 0.09, "atoms'_Hirshfeld_moments_muB": [0.3, 0.1, 0.4, 0.1, 0.1], "moment_of_the_cell_muB": 1.0, "highest_filled_and_lowest_empty_level_on_the_mesh_from_the_vacuum_eV": [-4.12, -3.4], "binding_within_the_cluster_lifted_off_and_frozen_eV": 9.2, "binding_of_that_frozen_cluster_to_the_slab_eV": 0.9, "distance_to_its_periodic_image_ang": 9.1, "atoms_from_its_middle_ang": ["Cu 0.15 1.35 0.04", "Cu -1.90 0.26 -0.35", "Cu -0.32 -0.79 1.07", "Cu 1.89 -0.21 0.41", "Cu 0.18 -0.61 -1.17"], "nearest_slab_atoms_ang": ["O 0.22 -1.51 -3.01", "F 0.63 2.86 -2.19", "Si -1.07 -2.52 -3.09", "F -1.22 -3.22 -1.70", "Si 1.25 -0.75 -4.04", "O 1.39 0.80 -3.66", "F -4.96 0.07 -1.64"]}}, "lone_adatom": {"binding_against_the_free_atom_eV": {"r²SCAN+rVV10": 0.23, "PBEsol": 0.08, "rev-vdW-DF2": 0.14}, "in_r²SCAN+rVV10": {"each_atom's_nearest_in_the_slab_ang": ["O 3.00, O 3.19, O 3.27, O 3.28, F 3.31"], "heights_over_the_clean_slab's_highest_atom_but_H_ang": [0.54], "largest_move_of_a_slab_atom_but_H_ang": 0.03, "bader_charge_e": 0.08, "atoms'_Hirshfeld_moments_muB": [0.8], "moment_of_the_cell_muB": 1.0, "highest_filled_and_lowest_empty_level_on_the_mesh_from_the_vacuum_eV": [-5.29, -3.85]}}, "free_atom's_unpaired_electrons": {"r²SCAN+rVV10": 1.0, "PBEsol": 1.0, "rev-vdW-DF2": 1.0, "HSE06+D3(BJ)": 1.0}, "bulk_metal_cohesive_energy_eV": {"r²SCAN+rVV10": 4.14, "PBEsol": 4.08, "rev-vdW-DF2": 3.6}, "clean_slab_in_r²SCAN+rVV10": {"band_edges_from_the_vacuum_on_a_2x2_mesh_through_Gamma_eV": [-9.39, -2.32]}, "other_runs": "Those of the lone adatom, the clean slab and the other references are in this pair's record of two atoms, and each smaller cluster's in its own.", "notes_on_the_results": {"doubts": ["The program questioned the state or energy of the flat cluster in PBEsol (unconfirmed_state) and the flat cluster in rev-vdW-DF2 (unconfirmed_state)."]}, "run_times": ["relaxations with a learned potential, and not DFT, 5 runs (109 atoms): 2 to 27 s each on one shared H100.", "search for a cluster's structures on the learned potential PET-MAD-S v1.6.0 (109 atoms): 732 s on 8 vCPUs (AMD EPYC).", "search for a cluster's structures on the learned potential PET-OMat-S v1.0.0 (109 atoms): 708 s on 8 vCPUs (AMD EPYC).", "r²SCAN+rVV10 points of a first look at a cluster, in the DFT code, 6 runs (109 atoms): 87 to 219 s each on 8 vCPUs (AMD EPYC, Intel Xeon).", "r²SCAN+rVV10 points of a first look at a cluster (first steps chosen on PET-MAD-S v1.6.0, corrected to them), in the DFT code, 5 runs (109 atoms): 133 to 245 s each on 8 vCPUs (AMD EPYC, Intel Xeon).", "r²SCAN+rVV10 points of a first look at a cluster (first steps chosen on PET-OMat-S v1.0.0, corrected to them), in the DFT code, 4 runs (109 atoms): 121 to 182 s each on 8 vCPUs (AMD EPYC).", "r²SCAN+rVV10 points that relax a cluster, in the DFT code, 5 runs (109 atoms): 119 to 309 s each on 8 vCPUs (AMD EPYC, Intel Xeon).", "r²SCAN+rVV10 points that relax a cluster (first steps chosen on PET-MAD-S v1.6.0, corrected to them), in the DFT code, 3 runs (109 atoms): 285 to 701 s each on 8 vCPUs (AMD EPYC, Intel Xeon).", "r²SCAN+rVV10 points that relax a cluster, with the search for lower states, in the DFT code, 3 runs (109 atoms): 469 to 922 s each on 16 vCPUs (AMD EPYC, Intel Xeon).", "r²SCAN+rVV10 points that relax a cluster, with the search for lower states (first steps chosen on PET-MAD-S v1.6.0, corrected to them), in the DFT code (109 atoms): 789 s on 16 vCPUs (Intel Xeon).", "PBEsol points that relax a cluster, with the search for lower states, in the DFT code (109 atoms): 345 s on 16 vCPUs (Intel Xeon).", "rev-vdW-DF2 points that relax a cluster, with the search for lower states, in the DFT code (109 atoms): 429 s on 16 vCPUs (Intel Xeon).", "r²SCAN+rVV10 single points of a cluster lifted off its slab, with the search for lower states, in the DFT code, 2 runs (5 atoms): 64 to 118 s each on 8 vCPUs (AMD EPYC).", "PBEsol points that relax a cluster, with the search for lower states (first steps chosen on PET-MAD-S v1.6.0, corrected to them), in the DFT code (109 atoms): 359 s on 16 vCPUs (Intel Xeon).", "rev-vdW-DF2 points that relax a cluster, with the search for lower states (first steps chosen on PET-MAD-S v1.6.0, corrected to them), in the DFT code (109 atoms): 359 s on 16 vCPUs (AMD EPYC)."]}